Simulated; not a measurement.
{"title": "He dissolved in ZrSi₂, between its sites and at its vacancies", "series": ["He in silicides, at vacancies", "He in silicides, between the sites", "Light impurities in ZrSi₂, at Si vacancies", "Light impurities in ZrSi₂, at Zr vacancies", "Light impurities in ZrSi₂, between the sites"], "method": "Plane-wave PAW DFT in VASP 6.6.1, in a neutral periodic cell of the ideal crystal, of fixed size, with no spin–orbit coupling. The supercells have no spin, though PBEsol tested the guest's main structures for a moment. The learned potentials PET-MAD-S 1.6 and PET-OMAD-S 1.0 proposed structures and shaped the optimiser's steps, and give none of the values. r²SCAN relaxed them with quicker settings: a coarse 2×2×2 k-mesh, a smearing of 0.2 eV, a cutoff of 400 eV, and softer PAW datasets, some with fewer semicore shells. Those also gave the guest's force constants, by central differences with the host held still. Its final energies are single points at 500 eV, with the recommended or harder datasets, on a 4×4×4 mesh in the coarse mesh's density (Harris's energy), extrapolated from a smearing of 0.1 eV to none. For those each structure was given any symmetry that it had within 0.1 Å, and stretched to those datasets' lattice, which was relaxed at 800 eV. r²SCAN+rVV10, PBEsol and RPBE gave single points at those structures on the coarse mesh, stretched to each one's own lattice (for r²SCAN+rVV10 only to first order, by the pressure), and take r²SCAN's correction for the mesh and its force constants. Each relaxed its own gases and elements.", "search": "Each potential relaxed the guest from starts all over the crystal and within 2.8 Å of each vacancy, and shook the lowest forms. Forms with a neighbour of another element in the vacancy, and the guest at that neighbour's site, were also sought. r²SCAN screened the unlike low ones by single points, and relaxed the likeliest. A lower form can be missed, and the guest meets no other defect or guest. Twenty random cases were searched again, harder and from another seed but with the same potentials. They gave no lower interstitial, and one trap that was 0.04 eV lower. ", "definitions": "A solution energy is that of putting one guest atom in the crystal, in the lowest form found, and is positive where that costs energy. It's static unless it has the zero-point energies, of the guest and the gas alone. At a vacancy the guest may take the empty site or lie beside it, and the removed atom joins its own pure element (diamond-cubic Si; hexagonal close-packed Zr), so those energies are lower in a crystal that is poor in that element, and the sites are not for one equilibrium. A binding energy is that gained when an interstitial guest meets a vacancy that is already there. A solubility is the guests per host atom in equilibrium with 1 bar of each named gas, for an ideal gas and guests that don't meet. Above about −2 it only says how far the guest's activity must fall for the solution to be dilute, and any compound that the guest forms with the host would cap it. Values at a temperature count the guest's own harmonic vibrations and its equivalent places, but not the host's vibrations, expansion, melting or changes of phase, which can be worth a decade or two. A relaxation volume is the defect's swelling of the crystal at a fixed shape: the rise in the cell's pressure times its volume, over the bulk modulus for an even scaling of the perfect crystal. A free crystal's can differ much where the crystal is anisotropic or its atoms shift under pressure, and a small one even in sign. The strain energy is roughly what the even swelling would release, and hasn't been taken off.", "known_errors": "We found no sound measurement for this sort of guest and host, so these values are unchecked. In tests, a still finer mesh moved solution and binding energies by up to 0.07 eV (6%) in eight cases, harder datasets at 600 eV by up to 0.04 eV (1%) in six, and a self-consistent density moved five solution energies by up to 0.03 eV (1%). Seventeen metals' vacancies were within 3% of a second program's. The fine mesh's own correction can be 0.6 eV (20 to 60%), so the other methods, which borrow it, aren't wholly independent. The cell's size wasn't tested. Relaxation volumes come from the coarse mesh, and were up to 12% off for five interstitials, and probably about 20% for copper's vacancy, though one doubtful test gave 50%.", "host": {"name": "ZrSi₂", "structure": "ZrSi₂ type (C49)", "space_group": "Cmcm (63)", "r²SCAN lattice constants, Å": [3.688, 14.867, 3.666], "r²SCAN bulk modulus, under a uniform stretch with no relaxation, GPa": 136, "supercell": "120 sites, about 14 Å or more from their images", "formation energy, eV per atom": {"r²SCAN": -0.66, "r²SCAN+rVV10": -0.68, "PBEsol": -0.76, "RPBE": -0.63}, "r²SCAN mean Bader charges, e": {"Zr": 1.41, "Si": -0.71}}, "forms": {"as an interstitial": {"solution energy, eV": {"from He gas": {"static": {"r²SCAN": 3.12, "r²SCAN+rVV10": 3.11, "PBEsol": 2.99, "RPBE": 3.14}, "with zero-point energies": {"r²SCAN": 3.24, "r²SCAN+rVV10": 3.23, "PBEsol": 3.11, "RPBE": 3.27}}}, "agreement": "r²SCAN, r²SCAN+rVV10, PBEsol and RPBE put the static solution energy from He gas from 2.99 to 3.14 eV, a spread of 5% of r²SCAN's value.", "log₁₀ of the solubility in this form": {"under He": {"100 °C": {"r²SCAN": -49.9, "r²SCAN+rVV10": -49.8, "PBEsol": -48.1, "RPBE": -50.2}, "400 °C": {"r²SCAN": -30.8, "r²SCAN+rVV10": -30.7, "PBEsol": -29.8, "RPBE": -31.0}, "800 °C": {"r²SCAN": -21.9, "r²SCAN+rVV10": -21.9, "PBEsol": -21.3, "RPBE": -22.0}}}, "r²SCAN's lowest form": {"form": "The guest lies 1.96 Å from the nearest site, which is one of Si.", "guest's nearest atoms' distances, Å": {"Si": [2.16, 2.2, 2.2, 2.21, 2.21]}, "guest's Bader charge, e": -0.17, "guest's Bader volume, Å³": 4.2, "quanta of the guest's vibrations, meV": [80, 81, 88], "relaxation volume, Å³": 7.8, "strain energy of the fixed cell, eV": 0.01, "atoms around the guest (x y z from it, Å)": "Si 0.00 2.16 0.00; Si 0.00 -1.03 -1.94; Si 0.00 -1.03 1.94; Si 1.95 -1.04 0.00; Si -1.95 -1.04 0.00; Zr 1.85 1.15 -1.84; Zr 1.85 1.15 1.84; Zr -1.85 1.15 -1.84; Zr -1.85 1.15 1.84; Zr 0.00 -3.13 0.00"}}, "at the Si vacancy": {"site": "Si has 2 kinds of site, and its lowest vacancy found is on the Wyckoff site 4c with or without the guest.", "lone vacancy's formation energy, eV": {"r²SCAN": 0.84, "r²SCAN+rVV10": 0.94, "PBEsol": 1.29, "RPBE": 0.91}, "solution energy, with the making of the vacancy, eV": {"from He gas": {"static": {"r²SCAN": 2.17, "r²SCAN+rVV10": 2.24, "PBEsol": 2.54, "RPBE": 2.33}, "with zero-point energies": {"r²SCAN": 2.23, "r²SCAN+rVV10": 2.3, "PBEsol": 2.6, "RPBE": 2.4}}}, "binding energy, eV": {"static": {"r²SCAN": 1.8, "r²SCAN+rVV10": 1.81, "PBEsol": 1.73, "RPBE": 1.72}, "with zero-point energies": {"r²SCAN": 1.85, "r²SCAN+rVV10": 1.87, "PBEsol": 1.79, "RPBE": 1.78}}, "agreement": "r²SCAN, r²SCAN+rVV10, PBEsol and RPBE put the static binding energy from 1.72 to 1.81 eV, a spread of 5% of r²SCAN's value.", "log₁₀ of the vacancies per host atom that would trap half of the guests": {"100 °C": {"r²SCAN": -25.9, "r²SCAN+rVV10": -26.1, "PBEsol": -25.0, "RPBE": -24.8}, "400 °C": {"r²SCAN": -14.9, "r²SCAN+rVV10": -15.0, "PBEsol": -14.4, "RPBE": -14.3}, "800 °C": {"r²SCAN": -9.8, "r²SCAN+rVV10": -9.9, "PBEsol": -9.5, "RPBE": -9.5}}, "in r²SCAN": {"form": "The guest lies 0.77 Å from the nearest site, which is one of Si. Site with no atom of its own within 0.7 Å: Si (0.8 Å from the guest).", "guest's nearest atoms' distances, Å": {"Zr": [2.66, 2.66, 2.66, 2.66], "Si": [2.73, 2.73, 2.84, 2.84, 2.84, 2.84]}, "guest's Bader charge, e": -0.11, "guest's Bader volume, Å³": 5.9, "quanta of the guest's vibrations, meV": [27, 49, 55], "relaxation volume, Å³": -1.4, "strain energy of the fixed cell, eV": 0.0, "atoms around the guest (x y z from it, Å)": "Zr -1.87 -0.03 -1.88; Zr -1.87 -0.03 1.88; Zr 1.87 -0.03 -1.88; Zr 1.87 -0.03 1.88; Si 0.00 2.12 1.73; Si 0.00 2.12 -1.73; Si 1.84 -2.16 0.00; Si -1.84 -2.16 0.00; Si 0.00 -2.16 -1.85; Si 0.00 -2.16 1.85"}}, "at the Zr vacancy": {"lone vacancy's formation energy, eV": {"r²SCAN": 3.66, "r²SCAN+rVV10": 3.74, "PBEsol": 3.68, "RPBE": 3.37}, "solution energy, with the making of the vacancy, eV": {"from He gas": {"static": {"r²SCAN": 4.45, "r²SCAN+rVV10": 4.5, "PBEsol": 4.45, "RPBE": 4.33}, "with zero-point energies": {"r²SCAN": 4.54, "r²SCAN+rVV10": 4.58, "PBEsol": 4.53, "RPBE": 4.41}}}, "binding energy, eV": {"static": {"r²SCAN": 2.32, "r²SCAN+rVV10": 2.35, "PBEsol": 2.22, "RPBE": 2.19}, "with zero-point energies": {"r²SCAN": 2.36, "r²SCAN+rVV10": 2.39, "PBEsol": 2.26, "RPBE": 2.23}}, "agreement": "r²SCAN, r²SCAN+rVV10, PBEsol and RPBE put the static binding energy from 2.19 to 2.35 eV, a spread of 7% of r²SCAN's value.", "log₁₀ of the vacancies per host atom that would trap half of the guests": {"100 °C": {"r²SCAN": -32.6, "r²SCAN+rVV10": -32.9, "PBEsol": -31.2, "RPBE": -30.8}, "400 °C": {"r²SCAN": -18.5, "r²SCAN+rVV10": -18.7, "PBEsol": -17.7, "RPBE": -17.5}, "800 °C": {"r²SCAN": -11.9, "r²SCAN+rVV10": -12.1, "PBEsol": -11.5, "RPBE": -11.3}}, "in r²SCAN": {"form": "The guest is on a site of Zr, 0.07 Å from its centre.", "guest's nearest atoms' distances, Å": {"Si": [2.59, 2.59, 2.59, 2.59, 2.8, 2.8, 2.81, 2.81, 2.86, 2.86]}, "guest's Bader charge, e": -0.08, "guest's Bader volume, Å³": 5.8, "quanta of the guest's vibrations, meV": [53, 55, 56], "relaxation volume, Å³": -4.8, "strain energy of the fixed cell, eV": 0.0, "atoms around the guest (x y z from it, Å)": "Si 1.75 0.66 1.79; Si 1.75 0.66 -1.79; Si -1.75 0.66 1.79; Si -1.75 0.66 -1.79; Si 0.00 -2.15 -1.79; Si 0.00 -2.15 1.79; Si -1.81 -2.16 0.00; Si 1.81 -2.16 0.00; Si 1.82 2.20 0.00; Si -1.82 2.20 0.00"}}}, "run_times": ["a perfect crystal, relaxed in r²SCAN in VASP, 4 runs (2 to 6 atoms): 74 to 1,151 s each on 32 vCPUs (AMD EPYC, Intel Xeon).", "a perfect crystal, relaxed in PBEsol in VASP, 3 runs (2 to 6 atoms): 35 to 1,003 s each on 32 vCPUs (AMD EPYC).", "a perfect crystal, relaxed in RPBE in VASP, 3 runs (2 to 6 atoms): 33 to 723 s each on 32 vCPUs (AMD EPYC, Intel Xeon).", "a perfect crystal, relaxed in r²SCAN+rVV10 in VASP, 3 runs (2 to 6 atoms): 77 to 1,486 s each on 32 vCPUs (AMD EPYC).", "a reference gas, relaxed in r²SCAN in VASP, with its vibrations (1 atoms): 48 s on 16 vCPUs (AMD EPYC).", "a reference gas, relaxed in PBEsol in VASP, with its vibrations (1 atoms): 33 s on 16 vCPUs (AMD EPYC).", "a reference gas, relaxed in RPBE in VASP, with its vibrations (1 atoms): 43 s on 16 vCPUs (AMD EPYC).", "a reference gas, relaxed in r²SCAN+rVV10 in VASP, with its vibrations (1 atoms): 65 s on 16 vCPUs (AMD EPYC).", "single points in r²SCAN and r²SCAN+rVV10 in VASP, with Bader charges by critic2, and r²SCAN's levels on the fine mesh, 11 runs (119 to 121 atoms): 3,557 to 8,833 s each on 32 vCPUs (AMD EPYC, Intel Xeon).", "a PBEsol single point in VASP, on the coarse mesh, 11 runs (119 to 121 atoms): 592 to 1,159 s each on 16 vCPUs (AMD EPYC, Intel Xeon).", "a RPBE single point in VASP, on the coarse mesh, 11 runs (119 to 121 atoms): 662 to 1,136 s each on 16 vCPUs (AMD EPYC, Intel Xeon).", "a search for forms and paths with the learned potential PET-MAD-S 1.6, which only proposes structures (121 atoms): 730 s on 8 vCPUs (Intel Xeon).", "a search for forms and paths with the learned potential PET-OMAD-S 1.0, which only proposes structures (121 atoms): 913 s on 8 vCPUs (AMD EPYC).", "the choice of the next runs, with any further paths from the learned potential PET-MAD-S 1.6, 5 runs: 2 to 3 s each on 4 vCPUs (AMD EPYC, Intel Xeon).", "a r²SCAN single point in VASP, to screen a proposed structure, 51 runs (119 to 121 atoms): 588 to 2,044 s each on 16 vCPUs (AMD EPYC, Intel Xeon).", "a r²SCAN relaxation in VASP, with the guest's force constants, 4 runs (120 to 121 atoms): 2,497 to 4,810 s each on 32 vCPUs (AMD EPYC, Intel Xeon).", "a r²SCAN search for a saddle in VASP, with the guest's force constants and a descent to its ends, 5 runs (121 atoms): 7,653 to 12,969 s each on 32 vCPUs (AMD EPYC, Intel Xeon).", "PBEsol single points in VASP, with and without spin, 4 runs (120 to 121 atoms): 1,576 to 2,233 s each on 16 vCPUs (AMD EPYC, Intel Xeon).", "a search for single sites' forms with the learned potential PET-MAD-S 1.6, which only proposes structures, 2 runs (119 atoms): 429 to 802 s each on 4 vCPUs (AMD EPYC).", "a search for single sites' forms with the learned potential PET-OMat-S 1.0, which only proposes structures, 2 runs (119 atoms): 279 to 476 s each on 4 vCPUs (AMD EPYC).", "a r²SCAN relaxation in VASP, 2 runs (119 atoms): 895 to 1,904 s each on 32 vCPUs (AMD EPYC, Intel Xeon).", "a search for the guest's forms at a vacancy with the learned potential PET-MAD-S 1.6, which only proposes structures, 4 runs (120 atoms): 194 to 442 s each on 8 vCPUs (AMD EPYC, Intel Xeon).", "a search for the guest's forms at a vacancy with the learned potential PET-OMAD-S 1.0, which only proposes structures, 2 runs (120 atoms): 119 to 216 s each on 8 vCPUs (AMD EPYC)."]}